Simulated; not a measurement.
{"property": "wetting of a surface by a metal: the energies of its first pseudomorphic layers", "metal": "Nb", "substrate": "Zr(0001)", "series": ["Whole layers on Zr(0001), by the metal", "Whole layers of Nb, by the substrate"], "slab": "The slab was cut from the bulk crystal, and its lowest 2 atoms are held. Its cell has 8 atoms.", "method": "Plane-wave PAW DFT, with a dipole correction, a 15×15 k-mesh and 0.15 eV of Gaussian smearing, from which the energies are extrapolated to none. r²SCAN+rVV10 (cutoff 450 eV) chose the structures. PBEsol (420 eV), rev-vdW-DF2 (420 eV) and RPBE (420 eV) relaxed those again wherever they give a value, with no wider search. Each of these has its own lattice constant, with r²SCAN+rVV10's c/a. In the DFT code each final energy had a search for lower electronic states with collinear spins, which doesn't try every magnetic order. There is no spin–orbit, zero-point or thermal term, and no vibrations were calculated. The free atom is in each method's lowest state, which needn't be the real atom's.", "search": "Each layer has one atom in the face's smallest cell. It was relaxed from each deep hollow of the best stack so far. Each method then relaxed the best again from a shifted start with no symmetry, while the other places may be saddles. The buried layer began as the first, with its atom and the substrate's top one swapped. The face's smallest cell allows nothing with a longer period, such as a slightly denser or looser layer, a dislocation, a ripple, or an alloy or antiferromagnetic order within a layer, any of which could lie lower. The clean face is unreconstructed too, which favours wetting where the real one reconstructs.", "definitions": "A layer's energy is the best stack's with it less the best without it, for each atom, over the unstrained bulk metal. If the first is negative, a whole layer is lower than large islands on this bare surface, so the metal wets it in equilibrium. If it's positive, this pseudomorphic layer alone doesn't wet.", "known_errors": "This method missed our own mark against measurements. In r²SCAN+rVV10 the first layer's sign gave the observed growth in 29 of 35 pairs, and wrongly said 'wets' in 1 and 'does not wet' in 5, while guessing that metals alone are wetted gets 29. Most of the latter misses are cobalt's. Real growth needn't be in equilibrium, and no nitride or carbide was among those pairs. On twelve of their own faces, metals' layers, which should be zero, were within 0.04 eV of it (about 1% of their cohesive energies). The smallest cell can hold a layer that isn't stable. Growing a stack layer by layer can miss a lower one. ", "doubts": ["Some of these results are doubtful; see the notes after them."], "layers'_energies_over_the_bulk_metal_eV": {"layer 1": {"r²SCAN+rVV10": 0.89, "PBEsol": 0.81, "rev-vdW-DF2": 0.78, "RPBE": 0.77}, "layer 2": {"r²SCAN+rVV10": -0.08, "PBEsol": -0.06, "rev-vdW-DF2": -0.05, "RPBE": -0.07}, "layer 3": {"r²SCAN+rVV10": 0.33, "PBEsol": 0.27, "rev-vdW-DF2": 0.27, "RPBE": 0.29}}, "agreement_on_the_sign": {"layer 1": "all 4 methods agree", "layer 2": "all 4 methods agree", "layer 3": "all 4 methods agree"}, "first_layer's_change_of_the_surface_energy_J_per_m2": {"r²SCAN+rVV10": 1.58, "PBEsol": 1.48, "rev-vdW-DF2": 1.41, "RPBE": 1.34}, "first_layer's_binding_against_free_atoms_eV": {"r²SCAN+rVV10": 5.87, "PBEsol": 6.89, "rev-vdW-DF2": 6.56, "RPBE": 5.62}, "first_layer_buried_under_the_substrate's_top_layer_over_lying_on_it_eV": {"r²SCAN+rVV10": -0.51, "PBEsol": -0.48, "rev-vdW-DF2": -0.45, "RPBE": -0.42}, "free_atom's_unpaired_electrons": {"r²SCAN+rVV10": 5.0, "PBEsol": 5.0, "rev-vdW-DF2": 5.0, "RPBE": 5.0}, "bulk_metal_cohesive_energy_eV": {"r²SCAN+rVV10": 6.76, "PBEsol": 7.7, "rev-vdW-DF2": 7.34, "RPBE": 6.39}, "in_r²SCAN+rVV10": {"surface_cell_ang": [[3.234, 0.0], [1.617, 2.8]], "bulk_metal": "bcc, with a = 3.294 Å", "principal_strains_of_the_layers_percent": {"against its own bcc (110)": [20.2, -1.8], "against fcc (111) at the same volume per atom": [10.2, 10.2]}, "clean_slab": {"work_function_eV": 4.08}, "with 1 layer": {"neighbours_beneath_from_the_first_layer_up": ["2 Zr at 2.77 Å"], "Hirshfeld_moments_from_the_first_layer_up_muB": [1.34], "top_layer's_d_band_centre_within_-10_to_8_eV_of_the_Fermi_level_eV": 0.84, "work_function_eV": 4.16, "atoms_ang": ["Zr 0.000 0.000 2.000", "Zr 3.234 1.867 4.569", "Zr 0.000 -0.002 7.172", "Zr 3.228 1.866 9.740", "Zr -0.006 -0.002 12.304", "Zr 3.219 1.869 14.882", "Zr -0.032 0.011 17.422", "Zr 3.374 1.780 20.059", "Nb 4.326 3.095 22.302"]}, "with 2 layers": {"neighbours_beneath_from_the_first_layer_up": ["2 Zr at 2.88 Å", "2 Nb at 2.55 Å, and straight above Zr at a depth of 4.36 Å"], "Hirshfeld_moments_from_the_first_layer_up_muB": [-0.04, 0.8], "top_layer's_d_band_centre_within_-10_to_8_eV_of_the_Fermi_level_eV": 0.93, "work_function_eV": 4.07, "atoms_ang": ["Zr 0.000 0.000 2.000", "Zr 3.234 1.867 4.569", "Zr -0.003 -0.002 7.170", "Zr 3.226 1.865 9.739", "Zr -0.005 -0.006 12.298", "Zr 3.217 1.866 14.874", "Zr -0.025 0.002 17.430", "Zr 3.245 1.848 19.998", "Nb 4.147 3.195 22.378", "Nb 4.954 4.597 24.354"]}, "with 3 layers": {"neighbours_beneath_from_the_first_layer_up": ["2 Zr at 2.86 Å", "2 Nb at 2.68 Å, and straight above Zr at a depth of 4.50 Å", "2 Nb at 2.62 Å, and straight above Nb at a depth of 4.20 Å"], "Hirshfeld_moments_from_the_first_layer_up_muB": [0.08, -0.04, 0.76], "top_layer's_d_band_centre_within_-10_to_8_eV_of_the_Fermi_level_eV": 0.86, "work_function_eV": 4.22, "atoms_ang": ["Zr 0.000 0.000 2.000", "Zr 3.234 1.867 4.569", "Zr 0.000 0.000 7.171", "Zr 3.230 1.869 9.741", "Zr -0.001 0.001 12.303", "Zr 3.220 1.875 14.881", "Zr -0.016 0.009 17.433", "Zr 3.259 1.853 20.028", "Nb 4.195 3.179 22.384", "Nb 4.995 4.584 24.523", "Nb 5.814 5.977 26.579"]}, "with the buried layer": {"top_atoms_ang": ["Zr 3.251 1.851 14.865", "Zr -0.039 0.013 17.446", "Nb 3.912 1.459 19.768", "Zr 4.753 2.837 21.990"]}}, "notes_on_the_results": {"doubts": ["The program questioned the state or energy of the free atom in PBEsol (fractionally_occupied_shell) and the free atom in rev-vdW-DF2 (fractionally_occupied_shell).", "The clean slab is magnetic in r²SCAN+rVV10 and RPBE, which may be an artefact, and the energies there include whatever of that magnetism the metal quenches."]}, "run_times": ["r²SCAN+rVV10 relaxation of a bulk metal in the DFT code, 2 runs (1 to 2 atoms): 10 to 15 s each on 8 vCPUs (AMD EPYC).", "r²SCAN+rVV10 relaxation of a clean slab (8 atoms): 281 s on 16 vCPUs (AMD EPYC).", "r²SCAN+rVV10 relaxation of whole layers, with the search for lower states, in the DFT code, 8 runs (9 to 11 atoms): 851 to 1,770 s each on 8 vCPUs (AMD EPYC, Intel Xeon).", "r²SCAN+rVV10 relaxation of whole layers from a shifted start, with no symmetry, in the DFT code, 4 runs (9 to 11 atoms): 314 to 806 s each on 8 vCPUs (AMD EPYC, Intel Xeon).", "PBEsol relaxation of a bulk metal in the DFT code, 2 runs (1 to 2 atoms): 8 to 10 s each on 8 vCPUs (AMD EPYC).", "PBEsol relaxation of a clean slab (8 atoms): 15 s on 16 vCPUs (AMD EPYC).", "PBEsol relaxation of whole layers, with the search for lower states, in the DFT code, 4 runs (9 to 11 atoms): 229 to 365 s each on 8 vCPUs (AMD EPYC).", "PBEsol relaxation of whole layers from a shifted start, with no symmetry, in the DFT code, 4 runs (9 to 11 atoms): 82 to 300 s each on 8 vCPUs (AMD EPYC, Intel Xeon).", "rev-vdW-DF2 relaxation of a bulk metal in the DFT code, 2 runs (1 to 2 atoms): 9 to 14 s each on 8 vCPUs (AMD EPYC).", "rev-vdW-DF2 relaxation of a clean slab (8 atoms): 19 s on 16 vCPUs (AMD EPYC).", "rev-vdW-DF2 relaxation of whole layers, with the search for lower states, in the DFT code, 4 runs (9 to 11 atoms): 283 to 572 s each on 8 vCPUs (AMD EPYC).", "rev-vdW-DF2 relaxation of whole layers from a shifted start, with no symmetry, in the DFT code, 4 runs (9 to 11 atoms): 88 to 158 s each on 8 vCPUs (AMD EPYC).", "RPBE relaxation of a bulk metal in the DFT code, 2 runs (1 to 2 atoms): 8 to 9 s each on 8 vCPUs (AMD EPYC).", "RPBE relaxation of a clean slab (8 atoms): 21 s on 16 vCPUs (AMD EPYC).", "RPBE relaxation of whole layers, with the search for lower states, in the DFT code, 4 runs (9 to 11 atoms): 365 to 565 s each on 8 vCPUs (AMD EPYC).", "RPBE relaxation of whole layers from a shifted start, with no symmetry, in the DFT code, 4 runs (9 to 11 atoms): 207 to 528 s each on 8 vCPUs (AMD EPYC, Intel Xeon).", "r²SCAN+rVV10 single point of a clean slab, with the search for lower states, in the DFT code (8 atoms): 159 s on 16 vCPUs (AMD EPYC).", "r²SCAN+rVV10 states of a free atom in the DFT code (1 atoms): 89 s on 8 vCPUs (AMD EPYC).", "PBEsol single point of a clean slab, with the search for lower states, in the DFT code (8 atoms): 40 s on 16 vCPUs (AMD EPYC).", "PBEsol states of a free atom in the DFT code (1 atoms): 28 s on 8 vCPUs (AMD EPYC).", "rev-vdW-DF2 single point of a clean slab, with the search for lower states, in the DFT code (8 atoms): 49 s on 16 vCPUs (AMD EPYC).", "rev-vdW-DF2 states of a free atom in the DFT code (1 atoms): 267 s on 8 vCPUs (AMD EPYC).", "RPBE single point of a clean slab, with the search for lower states, in the DFT code (8 atoms): 95 s on 16 vCPUs (AMD EPYC).", "RPBE states of a free atom in the DFT code (1 atoms): 17 s on 8 vCPUs (AMD EPYC)."]}